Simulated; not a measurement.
{"formula": "FrPd2S3", "space_group": "R-3m", "property": "effective masses", "method": {"name": "r²SCAN+rVV10 without spin–orbit coupling or phonons, as the bare bands' conductivity masses, averaged over each edge's carriers at 300 K", "program": "The DFT code and BoltzTraP2 26.3.1"}, "notes": ["A carrier's mass is the harmonic mean over directions.", "The distance to the next band is the least at one k-point, among the states within 0.1 eV of the edge.", "Spin–orbit coupling on its heavy atoms can change the masses markedly.", "Coordinates of k are in the reciprocal axes of the conventional cell.", "The remaining notes are on the crystal's structure and ground state.", "Nearly all the compounds of Fr from which the hull is built are copies of like elements' compounds, so a missing competing phase is likelier than usual.", "The gap in r²SCAN+rVV10 is typically 20 to 30% too narrow, by our tests."], "caution": "Some of these results are doubtful; see the notes after them.", "values": {"electron_mass_mₑ": 0.53, "electron_masses_by_direction_mₑ": {"in the ab plane": 0.4, "along c": 1.4}, "electron_density_of_states_mass_mₑ": 1.3, "effective_density_of_conduction_states_at_300_K_per_cm3": 3.7e+19, "conduction_bottom_at": "zone-boundary point k = (0, 0.5, 1)", "distance_to_the_next_conduction_band_eV": 0.58, "hole_mass_mₑ": 3.5, "hole_masses_by_direction_mₑ": {"in the ab plane": 2.5, "along c": 14}, "hole_density_of_states_mass_mₑ": 12, "effective_density_of_valence_states_at_300_K_per_cm3": 1e+21, "valence_top_at": "zone-boundary point k = (0.5, 0, 0.5)", "distance_to_the_next_valence_band_eV": 0.0}, "structure": {"cell": {"a": 6.993, "c": 21.618}, "sites": [["Fr", "6c", 0, 0, 0.1956], ["Pd", "3a", 0, 0, 0], ["Pd", "9e", 0.5, 0, 0], ["S", "18h", 0.1631, 0.8369, 0.6101]], "relaxed_in": "r²SCAN+rVV10", "starting_structure": "a guess, made by putting other elements into another crystal's structure, with its cell estimated from like compounds, by learned potentials and a fit to DFT's volumes"}, "ground_state": {"method": "r²SCAN+rVV10", "program": "dft", "energy_above_hull_meV_per_atom": 4, "magnetic_order": "none"}, "notes_on_the_results": {"notes": ["With spin–orbit coupling the valence top is at Γ, so the holes' masses may differ from these."], "on_the_method": {"known_error": "We have no test on bands as narrow as its holes', whose masses depend strongly on the functional, and whose real carriers often hop as small polarons, while in our tests the electrons' masses of 12 semiconductors were 8% off HSE06's."}}, "run_times": {"this_property": ["r²SCAN+rVV10 single point with band energies (12 atoms, 50 k-points, bands at 28 k-points): 39 s on 4 vCPUs (Intel Xeon).", "r²SCAN+rVV10 single point with band energies, 5 runs (12 atoms, 50 k-points): from 36 s (bands at 172 k-points) to 50 s (bands at 320 k-points) on 16 vCPUs (Intel Xeon), summing to 3.5 min.", "BoltzTraP2, band interpolation and Boltzmann transport (12 atoms, 7 bands, 601 irreducible k-points): 15 s on 4 vCPUs (AMD EPYC).", "Together these used 59 vCPU-minutes."]}}